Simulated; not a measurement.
{"material": "P-42₁m BaSe₃(100) on Pm-3m Mg₃NF₃(100)", "family": "junctions of semiconductors and insulators", "design": {"substrate": "Mg3NF3", "film": "BaSe3", "fit": 1}, "method": "One abrupt interface between two stoichiometric slabs in vacuum, at 0 K, with the film strained to the substrate. Each crystal was relaxed beforehand in r²SCAN+rVV10 in VASP. The learned potential PET-MAD ranked its faces and endings, and with D3 chose the arrangement, and but for a ferromagnet set the film's thinning and inner displacements and each slab's far face, which DFT holds as they are. r²SCAN+rVV10 in our DFT code (PAW, 480 eV, dipole correction) relaxed up to 6 Å on each side of the interface, and the same atoms of each slab alone, for up to three pairs of endings. The values are those of the pair with the highest work of separation less what its two cuts cost in the potential. Band edges are those of the unstrained bulk crystals in HSE06, plus any spin–orbit shift from r²SCAN in VASP, lined up by the atoms' potentials in each slab's middle, and followed to the interface along any field there.", "check_against_measurements": {"summary": "The valence offsets were compared with published measurements on 103 pairs, whatever face was measured, and the conduction offsets on 40, many of them derived from measured gaps. They were 0.91 and 0.93 eV off (root mean square). Half of the valence offsets were within 0.38 eV, but 19 missed by over 1 eV, and the worst by 3.9 eV. Sorted afterwards, those with a face that is said to be made neutral by a partly filled plane, or with a warning of a field, did no better than predicting no change, and those with a gap of over 6 eV were about 1.2 eV off. The work and the dipole are unchecked. About a fifth of the library was added after this comparison: most of its magnets, ordered alloys and semimetals, every crystal of over 24 atoms, and those with Pr, Nd or a noble gas.", "properties": {"valence offset": {"bar": "missed, with a mean error in a change of 0.92 eV, against a bar of 0.35 and 1.76 for predicting no change", "least_change_taken_as_resolved": "0.95 eV"}, "conduction offset": {"bar": "missed, with a mean error in a change of 0.70 eV, against a bar of 0.35 and 1.42 for predicting no change", "least_change_taken_as_resolved": "0.95 eV"}}}, "known_limit": "Where a line on other endings gives only their values, their warnings weren't printed. Such an ending may have a field, charge in its bands, next to no gap or rearranged atoms, as about half of those in a test of junctions did.", "warnings": ["Nothing tests whether the two crystals would react, or whether this interface could be grown. Other faces, endings or oxygen contents can give very different values."], "substrate": {"formula": "Mg3NF3", "space_group": "Pm-3m", "lattice_lengths_A": [4.181, 4.181, 4.181], "face": "(100)", "cells_in_the_ending": 1, "outer_planes_before_relaxing": "Mg₂NF, MgF₂ at 2.1 Å", "hse06_gap_eV": 5.48, "spin_orbit_coupling_included": false, "bare_ionisation_energy_eV": 6.04, "bare_electron_affinity_eV": 0.56}, "film": {"formula": "BaSe3", "space_group": "P-42_1m", "lattice_lengths_A": [7.308, 7.308, 4.229], "face": "(100)", "cells_in_the_ending": 1, "outer_planes_before_relaxing": "Se, BaSe at 1.4 Å, Se at 2.8 Å", "hse06_gap_eV": 1.86, "spin_orbit_coupling_included": true, "bare_ionisation_energy_eV": 6.01, "bare_electron_affinity_eV": 4.15}, "fit": "3 cells of BaSe₃(100) on 5 of Mg₃NF₃(100), with [001] along [010], in 87.4 Å² and 259 atoms; the film is strained by −1.1% and −4.6% in the plane and +3.4% along its normal", "values": {"valence_offset_eV": 1.02, "conduction_offset_eV": -2.6, "work_of_separation_J_per_m2": 0.42, "shortest_distance_across_A": 2.31, "interface_dipole_eV": 0.99, "alignment": "straddling (type I), with the lower conduction edge in BaSe₃ and the higher valence edge in BaSe₃"}, "standard_errors": {}, "definitions": {"valence_offset_eV": "The film's valence edge less the substrate's.", "conduction_offset_eV": "The film's conduction edge less the substrate's.", "work_of_separation_J_per_m2": "The energy to part the interface into two relaxed slabs, with the film still strained.", "shortest_distance_across_A": "The shortest distance between an atom of the substrate and one of the film.", "interface_dipole_eV": "How far joining raises the film's levels against the substrate's, from where a common vacuum level puts them."}, "search": ["the learned potential PET-MAD, with D3's dispersion, relaxed 32 placings of 2 pairs of endings, and has a work of separation of 0.49 J/m² for this one", "Mg₃NF₃ ends, before relaxing and in one cell of its face, in Mg₂NF, MgF₂ at 2.1 Å", "BaSe₃ ends, before relaxing and in one cell of its face, in Se, BaSe at 1.4 Å, Se at 2.8 Å"], "other_endings": ["in the same DFT with Mg₃NF₃ ending in MgF₂, Mg₂NF at 2.1 Å, which ranks 0.14 J/m² behind: valence offset −0.74 eV, conduction offset −4.36 eV, dipole −0.05 eV and work of separation 0.29 J/m²"], "bonding": "shortest distance across 2.31 Å (Se–N, the film's atom first); contacts within 1.17 times their covalent radii and 0.7 Å of both atoms' shortest: Se–Mg 5.7 per nm² at 2.65–2.94 Å", "structure": {"cell_A": [[4.181, 0.0, 0.0], [0.0, 20.906, 0.0], [0.0, 0.0, 60.48]], "symbols": "Mg F F Mg Mg N F Mg F F Mg Mg N F Mg F F Mg Mg N F Mg F F Mg Mg N F Mg F F Mg Mg N F Mg F F Mg Mg N F Mg F F Mg Mg N F Mg F F Mg Mg N F Mg F F Mg Mg N F Mg F F Mg Mg N F Mg F F Mg Mg N F Mg F F Mg Mg N F Mg F F Mg Mg N F Mg F F Mg Mg N F Mg F F Mg Mg N F Mg F F Mg Mg N F Mg F F Mg Mg N F Mg F F Mg Mg N F Mg F F Mg Mg N F Mg F F Mg Mg N F Mg F F Mg Mg N F Mg F F Mg Mg N F Mg F F Mg Mg N F Mg F F Mg Mg N F Mg F F Mg Mg N F Se Ba Se Se Se Ba Se Se Se Ba Se Se Se Ba Se Se Se Ba Se Se Se Ba Se Se Se Ba Se Se Se Ba Se Se Se Ba Se Se Se Ba Se Se Se Ba Se Se Se Ba Se Se Se Ba Se Se Se Ba Se Se Se Ba Se Se Se Ba Se Se Se Ba Se Se Se Ba Se Se Se Ba Se Se Se Ba Se Se Se Ba Se Se", "substrate_atoms": 175, "positions_from_the_learned_potential_A": [[2.09, 2.09, 6.72], [2.08, 20.9, 6.65], [4.18, 2.09, 6.65], [4.18, 2.09, 8.75], [2.09, 20.9, 8.75], [2.09, 2.09, 8.77], [4.18, 20.9, 8.79], [2.09, 2.09, 10.86], [2.09, 20.91, 10.87], [4.18, 2.09, 10.87], [0.0, 2.09, 12.96], [2.09, 0.0, 12.96], [2.09, 2.09, 12.96], [0.0, 0.0, 12.96], [2.09, 2.09, 15.05], [2.09, 0.0, 15.05], [0.0, 2.09, 15.05], [0.0, 2.09, 17.14], [2.09, 0.0, 17.14], [2.09, 2.09, 17.14], [0.0, 0.0, 17.14], [2.09, 2.09, 19.23], [2.09, 0.0, 19.23], [0.0, 2.09, 19.23], [0.0, 2.09, 21.34], [2.09, 0.0, 21.34], [2.09, 2.1, 21.32], [0.0, 0.01, 21.31], [2.1, 2.11, 23.43], [2.09, 0.03, 23.4], [0.01, 2.08, 23.43], [0.02, 2.12, 25.61], [2.09, 20.89, 25.51], [2.12, 2.06, 25.51], [0.01, 0.03, 25.84], [2.09, 6.27, 6.72], [2.08, 4.18, 6.65], [4.18, 6.27, 6.65], [4.18, 6.27, 8.75], [2.09, 4.18, 8.75], [2.09, 6.27, 8.77], [4.18, 4.18, 8.79], [2.09, 6.27, 10.86], [2.09, 4.18, 10.87], [4.18, 6.27, 10.87], [0.0, 6.27, 12.96], [2.09, 4.18, 12.96], [2.09, 6.27, 12.96], [0.0, 4.18, 12.96], [2.09, 6.27, 15.05], [2.09, 4.18, 15.05], [0.0, 6.27, 15.05], [0.0, 6.27, 17.14], [2.09, 4.18, 17.14], [2.09, 6.27, 17.14], [0.0, 4.18, 17.14], [2.09, 6.27, 19.23], [2.09, 4.18, 19.23], [0.0, 6.27, 19.23], [0.0, 6.27, 21.34], [2.09, 4.18, 21.34], [2.09, 6.27, 21.33], [0.0, 4.19, 21.33], [2.09, 6.24, 23.44], [2.08, 4.19, 23.42], [4.18, 6.3, 23.43], [4.18, 6.25, 25.55], [2.08, 4.19, 25.63], [2.09, 6.29, 25.55], [4.14, 4.2, 25.45], [2.09, 10.45, 6.72], [2.08, 8.36, 6.65], [4.18, 10.45, 6.65], [4.18, 10.45, 8.75], [2.09, 8.36, 8.75], [2.09, 10.45, 8.77], [4.18, 8.36, 8.79], [2.09, 10.45, 10.86], [2.09, 8.36, 10.87], [4.18, 10.45, 10.87], [0.0, 10.45, 12.96], [2.09, 8.36, 12.96], [2.09, 10.45, 12.96], [0.0, 8.36, 12.96], [2.09, 10.45, 15.05], [2.09, 8.36, 15.05], [0.0, 10.45, 15.05], [0.0, 10.45, 17.14], [2.09, 8.36, 17.14], [2.09, 10.45, 17.14], [0.0, 8.36, 17.14], [2.09, 10.45, 19.23], [2.09, 8.36, 19.23], [0.0, 10.45, 19.23], [0.0, 10.45, 21.34], [2.09, 8.36, 21.34], [2.09, 10.45, 21.33], [0.0, 8.37, 21.32], [2.1, 10.48, 23.42], [2.09, 8.36, 23.42], [0.01, 10.45, 23.44], [0.01, 10.46, 25.63], [2.08, 8.34, 25.49], [2.12, 10.41, 25.48], [4.18, 8.36, 25.76], [2.09, 14.63, 6.72], [2.08, 12.54, 6.65], [4.18, 14.63, 6.65], [4.18, 14.63, 8.75], [2.09, 12.54, 8.75], [2.09, 14.63, 8.77], [4.18, 12.54, 8.79], [2.09, 14.63, 10.86], [2.09, 12.54, 10.87], [4.18, 14.63, 10.87], [0.0, 14.63, 12.96], [2.09, 12.54, 12.96], [2.09, 14.63, 12.96], [0.0, 12.54, 12.96], [2.09, 14.63, 15.05], [2.09, 12.54, 15.05], [0.0, 14.63, 15.05], [0.0, 14.63, 17.14], [2.09, 12.54, 17.14], [2.09, 14.63, 17.14], [0.0, 12.54, 17.14], [2.09, 14.63, 19.23], [2.09, 12.54, 19.23], [0.0, 14.63, 19.23], [4.18, 14.64, 21.35], [2.09, 12.55, 21.34], [2.09, 14.63, 21.33], [4.18, 12.54, 21.33], [2.09, 14.63, 23.45], [2.08, 12.54, 23.44], [4.18, 14.61, 23.43], [4.18, 14.68, 25.55], [2.07, 12.55, 25.64], [2.09, 14.63, 25.56], [4.16, 12.54, 25.65], [2.09, 18.81, 6.72], [2.08, 16.72, 6.65], [4.18, 18.81, 6.65], [4.18, 18.81, 8.75], [2.09, 16.72, 8.75], [2.09, 18.81, 8.77], [4.18, 16.72, 8.79], [2.09, 18.81, 10.86], [2.09, 16.72, 10.87], [4.18, 18.81, 10.87], [0.0, 18.82, 12.96], [2.09, 16.72, 12.96], [2.09, 18.82, 12.96], [0.0, 16.72, 12.96], [2.09, 18.82, 15.05], [2.09, 16.72, 15.05], [0.0, 18.82, 15.05], [0.0, 18.82, 17.14], [2.09, 16.72, 17.14], [2.09, 18.82, 17.14], [0.0, 16.72, 17.14], [2.09, 18.82, 19.23], [2.09, 16.72, 19.23], [0.0, 18.82, 19.23], [4.18, 18.82, 21.34], [2.09, 16.73, 21.35], [2.09, 18.82, 21.32], [4.18, 16.72, 21.33], [2.09, 18.81, 23.43], [2.07, 16.72, 23.41], [4.18, 18.86, 23.39], [4.18, 18.82, 25.6], [2.06, 16.77, 25.58], [2.09, 18.86, 25.48], [4.13, 16.75, 25.39], [1.33, 13.21, 53.83], [3.46, 15.14, 52.11], [4.15, 11.84, 52.48], [1.29, 10.48, 50.97], [1.4, 13.83, 49.94], [3.43, 11.68, 48.54], [2.72, 15.18, 48.48], [1.39, 9.57, 47.07], [1.28, 13.06, 46.18], [3.43, 15.18, 44.73], [4.14, 11.7, 44.74], [1.28, 10.34, 43.29], [1.39, 13.82, 42.41], [3.42, 11.7, 40.96], [2.71, 15.18, 40.96], [1.39, 9.57, 39.51], [1.28, 13.06, 38.63], [3.43, 15.18, 37.18], [4.14, 11.7, 37.19], [1.28, 10.34, 35.73], [1.39, 13.82, 34.85], [3.41, 11.61, 33.48], [2.72, 15.22, 33.48], [1.39, 9.51, 31.9], [1.28, 12.94, 31.31], [3.46, 15.05, 30.07], [4.18, 11.66, 29.78], [1.39, 10.7, 27.95], [1.33, 6.24, 53.83], [3.46, 8.17, 52.11], [4.15, 4.87, 52.48], [1.29, 3.51, 50.97], [1.4, 6.86, 49.94], [3.43, 4.71, 48.54], [2.72, 8.21, 48.48], [1.39, 2.6, 47.07], [1.28, 6.09, 46.18], [3.43, 8.21, 44.73], [4.14, 4.73, 44.74], [1.28, 3.37, 43.29], [1.39, 6.85, 42.41], [3.42, 4.73, 40.96], [2.71, 8.22, 40.96], [1.39, 2.6, 39.51], [1.28, 6.09, 38.63], [3.43, 8.21, 37.18], [4.14, 4.73, 37.19], [1.28, 3.37, 35.73], [1.39, 6.85, 34.85], [3.41, 4.76, 33.34], [2.72, 8.18, 33.39], [1.37, 2.58, 31.91], [1.26, 6.07, 30.85], [3.46, 8.37, 29.66], [4.18, 4.61, 29.44], [1.32, 3.11, 28.02], [1.33, 20.18, 53.83], [3.46, 1.2, 52.11], [4.15, 18.81, 52.48], [1.29, 17.44, 50.97], [1.4, 20.8, 49.94], [3.43, 18.65, 48.54], [2.72, 1.24, 48.48], [1.39, 16.54, 47.07], [1.28, 20.03, 46.18], [3.43, 1.24, 44.73], [4.14, 18.67, 44.74], [1.28, 17.31, 43.29], [1.39, 20.79, 42.41], [3.42, 18.67, 40.96], [2.71, 1.25, 40.96], [1.39, 16.54, 39.51], [1.28, 20.03, 38.63], [3.43, 1.24, 37.18], [4.14, 18.67, 37.19], [1.28, 17.31, 35.73], [1.39, 20.79, 34.85], [3.44, 18.72, 33.4], [2.7, 1.25, 33.4], [1.42, 16.61, 32.04], [1.28, 19.77, 30.71], [3.44, 1.25, 29.81], [0.08, 18.32, 29.2], [1.36, 16.56, 28.17]], "relaxed_positions_A": [[2.09, 2.09, 6.72], [2.08, 20.9, 6.65], [4.18, 2.09, 6.65], [4.18, 2.09, 8.75], [2.09, 20.9, 8.75], [2.09, 2.09, 8.77], [4.18, 20.9, 8.79], [2.09, 2.09, 10.86], [2.09, 20.91, 10.87], [4.18, 2.09, 10.87], [0.0, 2.09, 12.96], [2.09, 0.0, 12.96], [2.09, 2.09, 12.96], [0.0, 0.0, 12.96], [2.09, 2.09, 15.05], [2.09, 0.0, 15.05], [0.0, 2.09, 15.05], [0.0, 2.09, 17.14], [2.09, 0.0, 17.14], [2.09, 2.09, 17.14], [0.0, 0.0, 17.14], [2.09, 2.09, 19.23], [2.09, 0.0, 19.23], [0.0, 2.09, 19.23], [0.0, 2.09, 21.34], [2.09, 0.0, 21.33], [2.09, 2.1, 21.33], [-0.0, 0.01, 21.32], [2.09, 2.11, 23.43], [2.09, 0.04, 23.42], [0.0, 2.08, 23.45], [0.01, 2.12, 25.6], [2.09, 20.9, 25.52], [2.11, 2.07, 25.53], [0.0, 0.04, 25.83], [2.09, 6.27, 6.72], [2.08, 4.18, 6.65], [4.18, 6.27, 6.65], [4.18, 6.27, 8.75], [2.09, 4.18, 8.75], [2.09, 6.27, 8.77], [4.18, 4.18, 8.79], [2.09, 6.27, 10.86], [2.09, 4.18, 10.87], [4.18, 6.27, 10.87], [0.0, 6.27, 12.96], [2.09, 4.18, 12.96], [2.09, 6.27, 12.96], [0.0, 4.18, 12.96], [2.09, 6.27, 15.05], [2.09, 4.18, 15.05], [0.0, 6.27, 15.05], [0.0, 6.27, 17.14], [2.09, 4.18, 17.14], [2.09, 6.27, 17.14], [0.0, 4.18, 17.14], [2.09, 6.27, 19.23], [2.09, 4.18, 19.23], [0.0, 6.27, 19.23], [-0.0, 6.27, 21.33], [2.09, 4.18, 21.33], [2.09, 6.28, 21.33], [-0.0, 4.19, 21.34], [2.08, 6.25, 23.43], [2.08, 4.18, 23.44], [4.17, 6.3, 23.43], [4.17, 6.24, 25.53], [2.07, 4.19, 25.62], [2.08, 6.28, 25.53], [4.14, 4.2, 25.46], [2.09, 10.45, 6.72], [2.08, 8.36, 6.65], [4.18, 10.45, 6.65], [4.18, 10.45, 8.75], [2.09, 8.36, 8.75], [2.09, 10.45, 8.77], [4.18, 8.36, 8.79], [2.09, 10.45, 10.86], [2.09, 8.36, 10.87], [4.18, 10.45, 10.87], [0.0, 10.45, 12.96], [2.09, 8.36, 12.96], [2.09, 10.45, 12.96], [0.0, 8.36, 12.96], [2.09, 10.45, 15.05], [2.09, 8.36, 15.05], [0.0, 10.45, 15.05], [0.0, 10.45, 17.14], [2.09, 8.36, 17.14], [2.09, 10.45, 17.14], [0.0, 8.36, 17.14], [2.09, 10.45, 19.23], [2.09, 8.36, 19.23], [0.0, 10.45, 19.23], [-0.0, 10.46, 21.33], [2.09, 8.36, 21.33], [2.09, 10.46, 21.34], [-0.0, 8.37, 21.33], [2.08, 10.47, 23.41], [2.08, 8.38, 23.44], [-0.01, 10.45, 23.47], [-0.01, 10.46, 25.6], [2.07, 8.32, 25.51], [2.11, 10.41, 25.5], [4.16, 8.36, 25.71], [2.09, 14.63, 6.72], [2.08, 12.54, 6.65], [4.18, 14.63, 6.65], [4.18, 14.63, 8.75], [2.09, 12.54, 8.75], [2.09, 14.63, 8.77], [4.18, 12.54, 8.79], [2.09, 14.63, 10.86], [2.09, 12.54, 10.87], [4.18, 14.63, 10.87], [0.0, 14.63, 12.96], [2.09, 12.54, 12.96], [2.09, 14.63, 12.96], [0.0, 12.54, 12.96], [2.09, 14.63, 15.05], [2.09, 12.54, 15.05], [0.0, 14.63, 15.05], [0.0, 14.63, 17.14], [2.09, 12.54, 17.14], [2.09, 14.63, 17.14], [0.0, 12.54, 17.14], [2.09, 14.63, 19.23], [2.09, 12.54, 19.23], [0.0, 14.63, 19.23], [4.18, 14.64, 21.34], [2.09, 12.55, 21.34], [2.09, 14.63, 21.34], [4.18, 12.54, 21.35], [2.09, 14.65, 23.45], [2.08, 12.52, 23.48], [4.18, 14.61, 23.45], [4.17, 14.69, 25.56], [2.08, 12.57, 25.63], [2.08, 14.64, 25.57], [4.16, 12.53, 25.64], [2.09, 18.81, 6.72], [2.08, 16.72, 6.65], [4.18, 18.81, 6.65], [4.18, 18.81, 8.75], [2.09, 16.72, 8.75], [2.09, 18.81, 8.77], [4.18, 16.72, 8.79], [2.09, 18.81, 10.86], [2.09, 16.72, 10.87], [4.18, 18.81, 10.87], [0.0, 18.82, 12.96], [2.09, 16.72, 12.96], [2.09, 18.82, 12.96], [0.0, 16.72, 12.96], [2.09, 18.82, 15.05], [2.09, 16.72, 15.05], [0.0, 18.82, 15.05], [0.0, 18.82, 17.14], [2.09, 16.72, 17.14], [2.09, 18.82, 17.14], [0.0, 16.72, 17.14], [2.09, 18.82, 19.23], [2.09, 16.72, 19.23], [0.0, 18.82, 19.23], [4.18, 18.82, 21.34], [2.09, 16.73, 21.34], [2.09, 18.82, 21.33], [4.18, 16.72, 21.33], [2.09, 18.82, 23.43], [2.07, 16.72, 23.43], [4.18, 18.86, 23.41], [4.17, 18.83, 25.57], [2.07, 16.78, 25.59], [2.09, 18.86, 25.49], [4.14, 16.75, 25.43], [1.35, 13.18, 53.82], [3.47, 15.11, 52.1], [4.17, 11.82, 52.47], [1.31, 10.45, 50.96], [1.42, 13.8, 49.92], [3.45, 11.65, 48.53], [2.74, 15.15, 48.47], [1.4, 9.54, 47.06], [1.3, 13.03, 46.17], [3.45, 15.15, 44.72], [4.16, 11.67, 44.73], [1.3, 10.31, 43.28], [1.41, 13.79, 42.39], [3.44, 11.67, 40.95], [2.73, 15.16, 40.95], [1.4, 9.54, 39.5], [1.3, 13.03, 38.62], [3.45, 15.15, 37.17], [4.16, 11.67, 37.17], [1.3, 10.31, 35.72], [1.41, 13.79, 34.84], [3.43, 11.58, 33.42], [2.77, 15.18, 33.49], [1.41, 9.45, 31.9], [1.29, 12.89, 31.35], [3.46, 14.92, 30.06], [4.27, 11.57, 29.79], [1.55, 10.6, 27.74], [1.35, 6.21, 53.82], [3.47, 8.14, 52.1], [4.17, 4.85, 52.47], [1.31, 3.48, 50.96], [1.42, 6.83, 49.92], [3.45, 4.68, 48.53], [2.74, 8.19, 48.47], [1.4, 2.58, 47.06], [1.3, 6.06, 46.17], [3.45, 8.18, 44.72], [4.16, 4.7, 44.73], [1.3, 3.35, 43.28], [1.41, 6.83, 42.39], [3.44, 4.71, 40.95], [2.73, 8.19, 40.95], [1.4, 2.58, 39.5], [1.3, 6.06, 38.62], [3.45, 8.18, 37.17], [4.16, 4.7, 37.17], [1.3, 3.35, 35.72], [1.41, 6.83, 34.84], [3.42, 4.74, 33.3], [2.76, 8.13, 33.39], [1.39, 2.52, 31.92], [1.29, 6.03, 30.88], [3.53, 8.34, 29.65], [4.2, 4.56, 29.48], [1.36, 3.07, 27.99], [1.35, 20.15, 53.82], [3.47, 1.17, 52.1], [4.17, 18.78, 52.47], [1.31, 17.42, 50.96], [1.42, 20.77, 49.92], [3.45, 18.62, 48.53], [2.74, 1.22, 48.47], [1.4, 16.51, 47.06], [1.3, 20.0, 46.17], [3.45, 1.22, 44.72], [4.16, 18.64, 44.73], [1.3, 17.28, 43.28], [1.41, 20.76, 42.39], [3.44, 18.64, 40.95], [2.73, 1.22, 40.95], [1.4, 16.51, 39.5], [1.3, 20.0, 38.62], [3.45, 1.22, 37.17], [4.16, 18.64, 37.17], [1.3, 17.28, 35.72], [1.41, 20.76, 34.84], [3.44, 18.67, 33.35], [2.74, 1.2, 33.39], [1.42, 16.5, 32.04], [1.32, 19.74, 30.73], [3.47, 1.21, 29.77], [0.06, 18.25, 29.29], [1.36, 16.55, 28.22]], "largest_force_eV_per_A": 0.058}, "run_times": ["structure search with the learned potential PET-MAD and D3 (259 atoms): 540 s on 16 vCPUs (AMD EPYC).", "r²SCAN+rVV10 potentials and edges of a bulk crystal in our DFT code, 2 runs (7 to 8 atoms): 6 to 17 s each on 16 vCPUs (AMD EPYC, Intel Xeon).", "HSE06 band edges of a bulk crystal in our DFT code, 2 runs (7 to 8 atoms): 4 to 23 s each on 16 vCPUs (AMD EPYC, Intel Xeon).", "r²SCAN+rVV10 relaxation of a slab in our DFT code, 5 runs (84 to 259 atoms): 85 to 2,543 s each on 16 vCPUs (AMD EPYC).", "r²SCAN+rVV10 single point of a slab in our DFT code, 2 runs (259 atoms): 329 to 408 s each on 60 vCPUs (AMD EPYC).", "r²SCAN+rVV10 single point of a slab in our DFT code, 3 runs (84 to 175 atoms): 150 to 210 s each on 16 vCPUs (AMD EPYC, Intel Xeon)."]}